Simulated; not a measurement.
{"material": "I4/mcm Cr₅B₃(101) on P2₁/m HfSe₃(001)", "family": "metals on semiconductors and insulators", "design": {"substrate": "HfSe3", "film": "Cr5B3", "fit": 1}, "method": "One abrupt interface between two stoichiometric slabs in vacuum, at 0 K, with the film strained to the substrate. Indices are on the axes of each space group's standard setting. Each crystal was relaxed beforehand in r²SCAN+rVV10 in VASP. The learned potential PET-MAD ranked its faces and endings, and with D3 chose the arrangement, and but for magnetic metals and some other magnets set the film's thinning and inner displacements and each slab's far face, which DFT holds as they are. r²SCAN+rVV10 in our DFT code (PAW, 480 eV, dipole correction) relaxed up to 6 Å on each side of the interface, and the same atoms of each slab alone, for up to three pairs of endings. The values are those of the pair with the highest work of separation less the cost of its two cuts, which is the potential's less what the bare slabs gain in DFT. Band edges are those of the unstrained bulk crystals in HSE06, plus any spin–orbit shift from r²SCAN in VASP, lined up by the atoms' potentials in each slab's middle, and followed to the interface along any field there.", "check_against_measurements": {"summary": "The barriers were compared with published measurements on 249 pairs, whatever face was measured and with a pair's two barriers related by its measured gap, and were 0.45 eV off for electrons and 0.53 for holes (root mean square), with the largest misses on wide gaps. Their differences between two substrates under one metal beat predicting none, though for electrons only narrowly without the gaps of over 5 eV, but those between two metals on one substrate didn't: they were 0.44 eV off against 0.38, though 70% of those measured at 0.2 eV or more had the right sign. The works were compared with those of 62 pairs, mostly from liquid drops on ceramics or glass and then raised by 28% (the median by which the solid metals' calculated surface energies exceed their liquids' measured surface tensions), and were 0.76 J/m² too high on average, most of all on nitrides, SiC and diamond, and their differences were worse than predicting none (1.04 against 0.54 J/m²). The dipole is unchecked. Where two metals' barriers were calculated to differ by 0.65 eV or more, the measured difference was typically a third of that, so a ranking of metals is the calculation's, and may not hold in real contacts. The 25 electron barriers that were calculated at 0.6 eV or less, with 1.5 eV or more for holes, were 0.5 eV too low on average. About a fifth of the library was added after this comparison: most of its magnets, ordered alloys and semimetals, every crystal of over 24 atoms, and those with Pr, Nd or a noble gas. Eleven electron barriers with those metals, seven of them Cr's, were then 0.77 eV off, or 0.43 without Cr on BN, which was 2.2 eV too low. Three more were stopped unfinished.", "properties": {"electron barrier": {"bar": "missed, with an error in a change of substrate of 0.63 eV, against a bar of 0.40 and 1.31 for predicting no change", "least_change_taken_as_resolved": "0.65 eV"}, "hole barrier": {"bar": "missed, with an error in a change of substrate of 0.80 eV, against a bar of 0.40 and 1.71 for predicting no change", "least_change_taken_as_resolved": "0.8 eV"}}, "failed": {"a barrier's change between two metals on one substrate": "an error of 0.44 eV, against a bar of 0.40 and 0.38 for predicting no change", "work of separation": "an error in a change of 1.04 J/m², against a bar of 0.45 and 0.54 for predicting no change"}}, "known_limit": "Against measurements of liquid metals on crystals with a gap, this method's works of separation did worse than predicting no change. They are those of ideal, clean faces, and can be many times the measured ones, above all on diamond, SiC and nitrides.", "warnings": ["Nothing tests how far the two crystals would react in time, or whether this interface could be grown. Other faces, endings or oxygen contents can give very different values."], "caution": "Some of these results are doubtful; see the notes after them.", "substrate": {"formula": "HfSe3", "space_group": "P2_1/m", "lattice_lengths_A": [5.377, 3.723, 9.495], "face": "(001)", "cells_in_the_ending": 1, "outer_planes_before_relaxing": "Se₂, Hf at 1.6 Å, Se at 2.6 Å", "on_the_relaxed_bare_face": "each element's outermost atom lies at a depth of 0.0 Å for Se and 1.6 Å for Hf", "hse06_gap_eV": 0.83, "r2scan_rvv10_gap_without_spin_orbit_coupling_eV": 0.45, "spin_orbit_coupling_included": true, "bare_ionisation_energy_eV": 5.64, "bare_electron_affinity_eV": 4.81}, "film": {"formula": "Cr5B3", "space_group": "I4/mcm", "lattice_lengths_A": [5.404, 5.404, 9.836], "face": "(101)", "cells_in_the_ending": 1, "outer_planes_before_relaxing": "Cr, B at 0.3 Å, Cr₃ at 0.9 Å, B at 1.4 Å", "on_the_relaxed_bare_face": "each element's outermost atom lies at a depth of 0.0 Å for Cr and 0.1 Å for B", "note": "The lattice lengths are the unstrained crystal's, and the bare levels the strained film's.", "bare_work_function_eV": 4.54}, "fit": "2 cells of Cr₅B₃(101) on 3 of HfSe₃(001), with [010] along [100], in 60.1 Å² and 152 atoms; the film is strained by −0.5% and −0.5% in the plane and +0.3% along its normal", "values": {"electron_barrier_eV": -0.08, "hole_barrier_eV": 0.91, "work_of_separation_J_per_m2": 2.24, "shortest_distance_across_A": 1.98, "interface_dipole_eV": -0.18}, "standard_errors": {"work_of_separation_J_per_m2": 0.07, "electron_barrier_eV": 0.2, "hole_barrier_eV": 0.2, "interface_dipole_eV": 0.27, "shortest_distance_across_A": 0.02}, "definitions": {"electron_barrier_eV": "The substrate's conduction edge less the Fermi level.", "hole_barrier_eV": "The Fermi level less the substrate's valence edge.", "work_of_separation_J_per_m2": "The energy to part the interface into two relaxed slabs, with the film still strained.", "shortest_distance_across_A": "The shortest distance between an atom of the substrate and one of the film.", "interface_dipole_eV": "How far joining raises the film's levels against the substrate's, from where a common vacuum level puts them.", "standard_errors": "Rough allowances for tied endings, a field in a slab, charge in r²SCAN's bands or a semimetal's gap on the k-mesh. They aren't statistical, and leave out the method's own error."}, "search": ["the learned potential PET-MAD, with D3's dispersion, relaxed 48 placings of 3 pairs of endings, and has a work of separation of 2.49 J/m² for this one", "HfSe₃ ends, before relaxing and in one cell of its face, in Se₂, Hf at 1.6 Å, Se at 2.6 Å", "Cr₅B₃ ends, before relaxing and in one cell of its face, in Cr, B at 0.3 Å, Cr₃ at 0.9 Å, B at 1.4 Å"], "other_endings": ["in the same DFT with Cr₅B₃ ending in B, Cr₃ at 0.6 Å, B at 1.1 Å, Cr at 1.4 Å, which ranks 0.15 J/m² behind: electron barrier −0.03 eV, hole barrier 0.86 eV, dipole +0.16 eV and work of separation 2.10 J/m², with a bare work function of 4.95 eV for Cr₅B₃ and B–Se nearest across (its joined cell's furthest atom, of Se, moved 1.51 Å; less sure, for charge in r²SCAN's own bands, a negative barrier, a rearranged joined cell and the start of a reaction or of mixing)", "in the same DFT with Cr₅B₃ ending in B, Cr at 0.3 Å, B at 0.6 Å, Cr₃ at 1.2 Å, which ranks 0.70 J/m² behind: electron barrier 0.01 eV, hole barrier 0.82 eV, dipole +0.05 eV and work of separation 1.54 J/m², with a bare work function of 4.88 eV for Cr₅B₃ and B–Se nearest across (its joined cell's furthest atom, of Se, moved 1.78 Å; less sure, for charge in r²SCAN's own bands, a rearranged joined cell and the start of a reaction or of mixing)", "another pair of endings ties with the first, in this ranking or in the potential's alone, so its values could have come first"], "bonding": "shortest distance across 1.98 Å (B–Se, the film's atom first); contacts within 1.17 times their covalent radii and 0.7 Å of both atoms' shortest: B–Se 1.7 per nm² at 1.98 Å, Cr–Se 23.3 per nm² at 2.30–2.79 Å", "structure": {"cell_A": [[0.0, 5.377, 0.0], [-11.169, 0.0, 0.0], [0.0, 0.0, 51.2]], "symbols": "Se Se Hf Se Se Hf Se Se Se Se Hf Se Se Hf Se Se Se Se Hf Se Se Hf Se Se Se Se Hf Se Se Hf Se Se Se Se Hf Se Se Hf Se Se Se Se Hf Se Se Hf Se Se Se Se Hf Se Se Hf Se Se Se Se Hf Se Se Hf Se Se Se Se Hf Se Se Hf Se Se B Cr B Cr Cr Cr B Cr B Cr B Cr Cr Cr B Cr B Cr B Cr Cr Cr B Cr B Cr B Cr Cr Cr B Cr B Cr B Cr Cr Cr B Cr B Cr B Cr Cr Cr B Cr B Cr B Cr Cr Cr B Cr B Cr B Cr Cr Cr B Cr B Cr B Cr Cr Cr B Cr B Cr B Cr Cr Cr B Cr", "substrate_atoms": 72, "positions_from_the_learned_potential_A": [[-6.51, 5.16, 6.56], [-6.52, 2.14, 6.58], [-4.66, 0.96, 8.18], [-4.65, 3.65, 9.17], [-6.52, 0.96, 10.15], [-6.52, 3.65, 11.13], [-4.65, 2.45, 12.73], [-4.65, 4.82, 12.76], [-6.52, 1.01, 15.97], [-6.52, 3.38, 16.01], [-4.65, 2.18, 17.6], [-4.65, 4.88, 18.58], [-6.52, 2.18, 19.57], [-6.52, 4.88, 20.55], [-4.65, 3.68, 22.15], [-4.65, 0.67, 22.18], [-6.52, 2.24, 25.39], [-6.52, 4.61, 25.42], [-4.65, 3.42, 27.02], [-4.68, 0.77, 28.01], [-6.53, 3.47, 29.07], [-6.45, 0.9, 30.01], [-4.65, 5.33, 31.59], [-3.13, 2.87, 31.98], [-2.79, 5.16, 6.56], [-2.8, 2.14, 6.58], [-0.93, 0.96, 8.18], [-0.93, 3.65, 9.17], [-2.79, 0.96, 10.15], [-2.79, 3.65, 11.13], [-0.93, 2.45, 12.73], [-0.93, 4.82, 12.76], [-2.79, 1.01, 15.97], [-2.79, 3.38, 16.01], [-0.93, 2.18, 17.6], [-0.93, 4.88, 18.58], [-2.79, 2.18, 19.57], [-2.79, 4.88, 20.55], [-0.93, 3.68, 22.15], [-0.93, 0.67, 22.18], [-2.79, 2.24, 25.39], [-2.79, 4.61, 25.42], [-0.93, 3.42, 27.02], [-1.0, 0.73, 27.96], [-2.77, 3.53, 28.97], [-2.87, 1.02, 29.98], [-0.91, 0.24, 31.49], [-0.25, 2.97, 32.93], [-10.24, 5.16, 6.56], [-10.24, 2.14, 6.58], [-8.38, 0.96, 8.18], [-8.38, 3.65, 9.17], [-10.24, 0.96, 10.15], [-10.24, 3.65, 11.13], [-8.38, 2.45, 12.73], [-8.38, 4.82, 12.76], [-10.24, 1.01, 15.97], [-10.24, 3.38, 16.01], [-8.38, 2.18, 17.6], [-8.38, 4.88, 18.58], [-10.24, 2.18, 19.57], [-10.24, 4.88, 20.55], [-8.38, 3.68, 22.15], [-8.38, 0.67, 22.18], [-10.24, 2.24, 25.39], [-10.24, 4.61, 25.42], [-8.38, 3.42, 27.02], [-8.3, 0.73, 27.99], [-10.23, 3.33, 29.11], [-10.26, 0.55, 29.73], [-8.5, 0.02, 31.69], [-6.56, 2.4, 32.29], [-7.02, 0.19, 44.64], [-5.75, 1.9, 44.48], [-9.52, 3.6, 44.3], [-5.3, 4.77, 43.8], [-9.19, 0.23, 43.83], [-7.51, 3.94, 43.53], [-8.86, 2.32, 43.36], [-7.06, 1.23, 42.85], [-5.73, 3.0, 42.57], [-4.42, 1.21, 42.22], [-8.24, 5.05, 41.93], [-9.61, 1.23, 41.53], [-7.94, 2.98, 41.38], [-6.22, 4.75, 41.25], [-7.62, 0.93, 40.81], [-5.81, 2.07, 40.52], [-4.48, 0.29, 40.2], [-8.74, 4.75, 39.87], [-6.95, 3.62, 39.58], [-8.34, 2.06, 39.13], [-6.64, 0.29, 39.01], [-4.94, 3.9, 38.89], [-6.34, 2.34, 38.45], [-4.54, 1.21, 38.14], [-8.79, 0.3, 37.85], [-7.46, 3.91, 37.53], [-5.66, 5.03, 37.19], [-7.06, 1.21, 36.75], [-5.36, 2.98, 36.64], [-9.24, 2.05, 36.52], [-5.03, 0.9, 36.08], [-8.83, 4.78, 35.85], [-7.51, 2.98, 35.49], [-6.24, 4.78, 35.14], [-4.43, 3.63, 34.73], [-5.79, 2.04, 34.51], [-9.53, 3.03, 34.34], [-7.97, 1.18, 34.05], [-9.43, 5.05, 33.84], [-7.68, 3.98, 33.54], [-1.44, 2.88, 44.64], [-0.17, 4.59, 44.48], [-3.94, 0.91, 44.3], [-10.89, 2.09, 43.8], [-3.6, 2.92, 43.83], [-1.92, 1.25, 43.53], [-3.27, 5.0, 43.36], [-1.47, 3.92, 42.85], [-0.15, 0.31, 42.57], [-10.01, 3.9, 42.22], [-2.66, 2.36, 41.93], [-4.03, 3.92, 41.53], [-2.35, 0.29, 41.38], [-0.63, 2.06, 41.25], [-2.04, 3.62, 40.81], [-0.22, 4.75, 40.52], [-10.07, 2.98, 40.2], [-3.16, 2.06, 39.87], [-1.36, 0.93, 39.58], [-2.75, 4.75, 39.13], [-1.05, 2.98, 39.01], [-10.52, 1.21, 38.89], [-0.76, 5.03, 38.45], [-10.12, 3.9, 38.16], [-3.22, 2.98, 37.82], [-1.89, 1.21, 37.51], [-0.08, 2.34, 37.21], [-1.48, 3.89, 36.77], [-10.93, 0.3, 36.67], [-3.67, 4.72, 36.48], [-10.63, 3.61, 36.12], [-3.26, 2.06, 35.76], [-1.99, 0.27, 35.44], [-0.62, 2.04, 35.17], [-9.97, 0.96, 34.77], [-0.19, 4.77, 34.54], [-4.02, 0.28, 34.2], [-2.35, 3.83, 34.19], [-3.87, 2.32, 33.71], [-2.01, 1.2, 33.48]], "relaxed_positions_A": [[-6.51, 5.16, 6.56], [-6.52, 2.14, 6.58], [-4.66, 0.96, 8.18], [-4.65, 3.65, 9.17], [-6.52, 0.96, 10.15], [-6.52, 3.65, 11.13], [-4.65, 2.45, 12.73], [-4.65, 4.82, 12.76], [-6.52, 1.01, 15.97], [-6.52, 3.38, 16.01], [-4.65, 2.18, 17.6], [-4.65, 4.88, 18.58], [-6.52, 2.18, 19.57], [-6.52, 4.88, 20.55], [-4.65, 3.68, 22.15], [-4.65, 0.67, 22.18], [-6.52, 2.24, 25.39], [-6.52, 4.61, 25.42], [-4.65, 3.42, 27.02], [-4.66, 0.77, 28.01], [-6.52, 3.48, 29.05], [-6.46, 0.9, 29.98], [-4.67, 5.31, 31.58], [-3.14, 2.87, 31.95], [-2.79, 5.16, 6.56], [-2.8, 2.14, 6.58], [-0.93, 0.96, 8.18], [-0.93, 3.65, 9.17], [-2.79, 0.96, 10.15], [-2.79, 3.65, 11.13], [-0.93, 2.45, 12.73], [-0.93, 4.82, 12.76], [-2.79, 1.01, 15.97], [-2.79, 3.38, 16.01], [-0.93, 2.18, 17.6], [-0.93, 4.88, 18.58], [-2.79, 2.18, 19.57], [-2.79, 4.88, 20.55], [-0.93, 3.68, 22.15], [-0.93, 0.67, 22.18], [-2.79, 2.24, 25.39], [-2.79, 4.61, 25.42], [-0.93, 3.42, 27.02], [-1.02, 0.74, 27.93], [-2.77, 3.53, 28.96], [-2.84, 0.99, 30.0], [-0.89, 0.23, 31.51], [-0.27, 2.94, 32.96], [-10.24, 5.16, 6.56], [-10.24, 2.14, 6.58], [-8.38, 0.96, 8.18], [-8.38, 3.65, 9.17], [-10.24, 0.96, 10.15], [-10.24, 3.65, 11.13], [-8.38, 2.45, 12.73], [-8.38, 4.82, 12.76], [-10.24, 1.01, 15.97], [-10.24, 3.38, 16.01], [-8.38, 2.18, 17.6], [-8.38, 4.88, 18.58], [-10.24, 2.18, 19.57], [-10.24, 4.88, 20.55], [-8.38, 3.68, 22.15], [-8.38, 0.67, 22.18], [-10.24, 2.24, 25.39], [-10.24, 4.61, 25.42], [-8.38, 3.42, 27.02], [-8.31, 0.74, 27.97], [-10.24, 3.33, 29.07], [-10.29, 0.56, 29.73], [-8.48, -0.03, 31.56], [-6.58, 2.38, 32.3], [-7.04, 0.18, 44.67], [-5.77, 1.89, 44.51], [-9.53, 3.59, 44.33], [-5.32, 4.77, 43.82], [-9.2, 0.23, 43.86], [-7.52, 3.93, 43.56], [-8.87, 2.31, 43.39], [-7.07, 1.23, 42.87], [-5.75, 2.99, 42.6], [-4.43, 1.2, 42.25], [-8.25, 5.04, 41.96], [-9.62, 1.23, 41.56], [-7.95, 2.97, 41.41], [-6.23, 4.75, 41.28], [-7.64, 0.92, 40.84], [-5.82, 2.06, 40.54], [-4.49, 0.28, 40.23], [-8.76, 4.74, 39.9], [-6.96, 3.61, 39.6], [-8.35, 2.05, 39.16], [-6.65, 0.29, 39.04], [-4.95, 3.9, 38.92], [-6.34, 2.33, 38.48], [-4.55, 1.2, 38.16], [-8.79, 0.29, 37.87], [-7.46, 3.89, 37.55], [-5.66, 5.02, 37.21], [-7.06, 1.2, 36.78], [-5.35, 2.97, 36.65], [-9.25, 2.06, 36.53], [-5.04, 0.89, 36.08], [-8.85, 4.77, 35.86], [-7.52, 2.97, 35.5], [-6.25, 4.76, 35.17], [-4.45, 3.63, 34.7], [-5.79, 2.03, 34.52], [-9.53, 3.03, 34.33], [-7.95, 1.17, 34.02], [-9.43, 5.06, 33.84], [-7.68, 3.99, 33.52], [-1.45, 2.87, 44.67], [-0.18, 4.58, 44.51], [-3.95, 0.9, 44.33], [-10.9, 2.08, 43.82], [-3.62, 2.91, 43.86], [-1.94, 1.24, 43.56], [-3.29, 5.0, 43.39], [-1.49, 3.91, 42.87], [-0.16, 0.3, 42.6], [-10.02, 3.89, 42.25], [-2.67, 2.35, 41.96], [-4.04, 3.92, 41.56], [-2.37, 0.28, 41.41], [-0.64, 2.06, 41.28], [-2.05, 3.61, 40.84], [-0.23, 4.75, 40.54], [-10.08, 2.97, 40.23], [-3.17, 2.06, 39.9], [-1.37, 0.92, 39.6], [-2.77, 4.74, 39.16], [-1.07, 2.97, 39.04], [-10.54, 1.21, 38.92], [-0.77, 5.03, 38.47], [-10.13, 3.89, 38.18], [-3.22, 2.97, 37.84], [-1.9, 1.21, 37.53], [-0.08, 2.34, 37.23], [-1.48, 3.89, 36.8], [-10.92, 0.3, 36.68], [-3.67, 4.71, 36.49], [-10.63, 3.6, 36.12], [-3.27, 2.06, 35.77], [-1.97, 0.26, 35.45], [-0.62, 2.03, 35.19], [-9.97, 0.98, 34.74], [-0.18, 4.77, 34.56], [-4.0, 0.26, 34.21], [-2.35, 3.78, 34.2], [-3.9, 2.31, 33.68], [-2.05, 1.15, 33.47]], "largest_force_eV_per_A": 0.077}, "notes_on_the_results": {"warnings": ["The Fermi level has reached r²SCAN's own conduction band, whose carriers hold it back, so the barriers are less sure. The edges are read just behind the relaxed atoms.", "A negative barrier's size isn't reliable, since the edges were corrected after the charge had settled, and the k-mesh misses the band's extremum. It means that there is little or no barrier, and that the other is about the gap.", "The joined cell has rearranged, moving an atom of Se in HfSe₃ by 2.0 Å, and another search could end elsewhere.", "The crystals have begun to react or mix, and the values include that. These atoms have lost at least half of their shortest bonds to their own crystal, and are bonded to the other: 3 Se of HfSe₃ (from Se to Cr)."]}, "run_times": ["structure search with the learned potential PET-MAD and D3 (152 atoms): 392 s on 16 vCPUs (AMD EPYC).", "r²SCAN+rVV10 potentials and edges of a bulk crystal in our DFT code (8 atoms): 6 s on 16 vCPUs (AMD EPYC).", "HSE06 band edges of a bulk crystal in our DFT code (8 atoms): 15 s on 16 vCPUs (AMD EPYC).", "r²SCAN+rVV10 relaxation of a slab in our DFT code, 7 runs (72 to 152 atoms): 80 to 3,604 s each on 16 vCPUs (AMD EPYC).", "r²SCAN+rVV10 single point of a slab in our DFT code, 2 runs (152 atoms): 574 to 878 s each on 60 vCPUs (Intel Xeon).", "r²SCAN+rVV10 single point of a slab in our DFT code, 5 runs (72 to 152 atoms): 67 to 598 s each on 16 vCPUs (AMD EPYC).", "r²SCAN+rVV10 single point of a slab in our DFT code, with no result as it stopped with an error, 4 runs: 864 to 1,263 s each on 16 vCPUs (AMD EPYC)."]}